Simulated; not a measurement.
{"series": "Reactions of ZrCl4 in the gas: insertion at Zr–Cl", "what_changes": "the other molecule", "about": "These values are gathered from the members' own records, and the series may have further members that aren't given here. A pair of members is compared in the methods that have both. The methods disagree on it if two put it in opposite orders, each by more than any stated margin, and it's otherwise too close to tell if one is within that margin. Signs are counted likewise. A percentage is null where the mean size is within the margin. Agreement between methods doesn't show that they're right.", "quantities": [{"quantity": "the reaction's enthalpy at 298 K, in kJ/mol", "methods_and_checks": ["Single points in def2-TZVPD in PySCF, on ωB97X-D3(BJ) structures (or in a few cases ωB97X-V's) that the learned potential OrbMol-v2 proposed, with harmonic thermal terms. Each is one reaction of free molecules in the gas, which was listed by rule, and the pair may react faster in another way. Against measurements on small molecules, ωB97M-V missed three of our five marks. Its reaction enthalpies are off by 7 kJ/mol on average (8%) in 27 cases with no transition metal, which passed, and by 20 (24%) in 14 with one, which missed. Its 16 rates of abstraction are off threefold on average, which passed. Its 12 other rates are off twentyfold, and their changes between like cases by 106%, which missed. The worst are its only two of transition metals: Ti(NMe2)4 with NH3 is ten million times too slow, for no known reason, and Fe(CO)4 with H2, which changes spin, 20,000 times too fast. Its 20 activation energies are off by 7 kJ/mol (42%), which missed. In that order CCSD(T), which lacks that Ti case, is off by 6%, 16%, elevenfold, eightfold and 21%. Four more cases have no calculated rate. Nearly all the rates are of silanes and germanes, and none is of Mo, W, Ru, Rh or Ir, nor of an exchange between centres, a silylation, an addition to an oxo or a transfer of O."], "members": [{"member": "ZrCl4 + GeH2 → Zr(GeH2Cl)Cl3", "note": "Its own record has doubts.", "ωB97M-V": -87.7, "PW6B95-D3(BJ)": -95.0, "PBE0-D3(BJ)": -104.1, "r²SCAN-D4": -104.2}, {"member": "ZrCl4 + SiCl2 → Zr(SiCl3)Cl3", "note": "Its own record has doubts.", "ωB97M-V": -36.2, "PW6B95-D3(BJ)": -47.2, "PBE0-D3(BJ)": -57.9, "r²SCAN-D4": -53.9}, {"member": "ZrCl4 + SiF2 → Zr(SiClF2)Cl3", "note": "Its own record has doubts.", "ωB97M-V": -19.0, "PW6B95-D3(BJ)": -31.5, "PBE0-D3(BJ)": -41.8, "r²SCAN-D4": -43.3}, {"member": "ZrCl4 + SiH2 → Zr(SiH2Cl)Cl3", "note": "Its own record has doubts.", "ωB97M-V": -126.0, "PW6B95-D3(BJ)": -139.3, "PBE0-D3(BJ)": -147.2, "r²SCAN-D4": -146.1}, {"member": "ZrCl4 + SiHCl → Zr(SiHCl2)Cl3", "note": "Its own record has doubts.", "ωB97M-V": -86.6, "PW6B95-D3(BJ)": -98.3, "PBE0-D3(BJ)": -108.0, "r²SCAN-D4": -105.8}], "agreement": {"margin": 4.0, "all methods": {"on_each_member's_sign": {"agree": 5, "disagree": 0}, "on_each_pair's_order": {"agree": 9, "disagree": 0, "too_close_to_tell": 1}}, "PW6B95-D3(BJ) against ωB97M-V": {"on_each_member's_sign": {"agree": 5, "disagree": 0}, "on_each_pair's_order": {"agree": 9, "disagree": 0, "too_close_to_tell": 1}, "mean_difference": -11.2, "mean_absolute_difference_as_percent_of_the_mean_size": 15.7, "mean_absolute_difference_in_changes_between_members_as_percent_of_their_mean_size": 5.1}, "PBE0-D3(BJ) against ωB97M-V": {"on_each_member's_sign": {"agree": 5, "disagree": 0}, "on_each_pair's_order": {"agree": 9, "disagree": 0, "too_close_to_tell": 1}, "mean_difference": -20.7, "mean_absolute_difference_as_percent_of_the_mean_size": 29.1, "mean_absolute_difference_in_changes_between_members_as_percent_of_their_mean_size": 5.0}, "r²SCAN-D4 against ωB97M-V": {"on_each_member's_sign": {"agree": 5, "disagree": 0}, "on_each_pair's_order": {"agree": 9, "disagree": 0, "too_close_to_tell": 1}, "mean_difference": -19.6, "mean_absolute_difference_as_percent_of_the_mean_size": 27.5, "mean_absolute_difference_in_changes_between_members_as_percent_of_their_mean_size": 6.8}}}]}